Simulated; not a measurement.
{"series": "Adsorption of single atoms on TiN(111), with a full layer of NH in the places of the next N", "what_changes": "the element", "about": "These values are gathered from the members' own records, and the series may have further members that aren't given here. A pair of members is compared in the methods that have both. The methods disagree on it if two put it in opposite orders, each by more than any stated margin, and it's otherwise too close to tell if one is within that margin. Signs are counted likewise. A percentage is null where the mean size is within the margin. Agreement between methods doesn't show that they're right.", "quantities": [{"quantity": "adsorption energy, in eV", "methods_and_checks": ["Plane-wave PAW DFT, with one adsorbate in a periodic slab's cell. A learned potential proposed the poses, r²SCAN+rVV10 relaxed the best, and the other functionals took its lowest structure, which they relaxed again on metals and left as it was elsewhere, so another form may be lower in them. Each value is for the lowest structure found in which the adsorbate stays whole, counted from the clean slab and the free adsorbate, and is negative for binding. A member that reacted in every start, or in effect in its lowest structure, is missing. Reactions weren't searched for and no barrier was calculated, so a member with no remark on a lower product may be only metastable too. Members can also differ in their cell, as each one's coverage shows, and unlike surfaces in their slab's thickness and in how fully they're ended."], "members": [{"member": "H", "note": "1.1 per nm²; H bonded to the surface's N at 1.02 Å; its class is unchecked against measurements", "r²SCAN+rVV10": -2.1, "rev-vdW-DF2": -2.25, "vdW-DF2": -2.01, "RPBE": -1.98}, {"member": "N", "note": "1.1 per nm²; N bonded to the surface's Ti at 1.99 Å, with 2 Ti–N bonds of the slab opened; its class is unchecked against measurements", "r²SCAN+rVV10": -3.37, "rev-vdW-DF2": -3.77, "vdW-DF2": -3.47, "RPBE": -3.35}, {"member": "O", "note": "1.1 per nm²; O bonded to the surface's Ti at 1.64 Å, with 3 Ti–N bonds of the slab opened; its class is unchecked against measurements", "r²SCAN+rVV10": -5.1, "rev-vdW-DF2": -5.11, "vdW-DF2": -5.72, "RPBE": -5.08}, {"member": "F", "note": "1.1 per nm²; F bonded to the surface's Ti at 1.78 Å, with 3 Ti–N bonds of the slab opened; its class is unchecked against measurements", "r²SCAN+rVV10": -4.37, "rev-vdW-DF2": -4.38, "vdW-DF2": -4.91, "RPBE": -4.34}, {"member": "S", "note": "1.1 per nm²; S bonded to the surface's Ti at 2.13 Å, with 3 Ti–N bonds of the slab opened; its class is unchecked against measurements", "r²SCAN+rVV10": -3.2, "rev-vdW-DF2": -2.92, "vdW-DF2": -3.43, "RPBE": -2.92}, {"member": "Cl", "note": "1.1 per nm²; hydrogen-bonded; its class is unchecked against measurements", "r²SCAN+rVV10": -3.0, "rev-vdW-DF2": -2.9, "vdW-DF2": -2.63}, {"member": "Br", "note": "1.1 per nm²; hydrogen-bonded; its class is unchecked against measurements", "r²SCAN+rVV10": -2.7, "rev-vdW-DF2": -2.55, "vdW-DF2": -2.33}], "agreement": {"margin": 0.05, "all methods": {"on_each_member's_sign": {"agree": 7, "disagree": 0}, "on_each_pair's_order": {"agree": 19, "disagree": 0, "too_close_to_tell": 2}}, "rev-vdW-DF2 against r²SCAN+rVV10": {"on_each_member's_sign": {"agree": 7, "disagree": 0}, "on_each_pair's_order": {"agree": 20, "disagree": 0, "too_close_to_tell": 1}, "mean_difference": -0.00571, "mean_absolute_difference_as_percent_of_the_mean_size": 4.6, "mean_absolute_difference_in_changes_between_members_as_percent_of_their_mean_size": 21.6}, "vdW-DF2 against r²SCAN+rVV10": {"on_each_member's_sign": {"agree": 7, "disagree": 0}, "on_each_pair's_order": {"agree": 20, "disagree": 0, "too_close_to_tell": 1}, "mean_difference": -0.0943, "mean_absolute_difference_as_percent_of_the_mean_size": 9.7, "mean_absolute_difference_in_changes_between_members_as_percent_of_their_mean_size": 40.2}, "RPBE against r²SCAN+rVV10": {"on_each_member's_sign": {"agree": 5, "disagree": 0}, "on_each_pair's_order": {"agree": 10, "disagree": 0}, "mean_difference": 0.094, "mean_absolute_difference_as_percent_of_the_mean_size": 2.6, "mean_absolute_difference_in_changes_between_members_as_percent_of_their_mean_size": 8.6}}}]}